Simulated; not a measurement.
{"formula": "Sr2CaSb2", "space_group": "P-3m1", "property": "effective masses", "method": {"name": "r²SCAN+rVV10 without spin–orbit coupling or phonons, as the bare bands' conductivity masses, averaged over each edge's carriers at 300 K", "program": "The DFT code and BoltzTraP2 26.3.1", "known_error": "In our tests against HSE06 with spin–orbit coupling, r²SCAN's mean masses were 8% off for the electrons of 12 semiconductors and 13% off for the holes of nine, which were mostly too light."}, "notes": ["A carrier's mass is the harmonic mean over directions.", "The distance to the next band is the least at one k-point, among the states within 0.1 eV of the edge.", "Spin–orbit coupling on its heavy atoms can change the masses markedly.", "The remaining notes are on the crystal's structure and ground state.", "Without spin–orbit coupling, a narrow gap in r²SCAN+rVV10 of a compound of Sb, Te, Hg or Tl can be too wide as well as too narrow."], "structure": {"cell": {"a": 5.47, "c": 7.009}, "sites": [["Sr", "2d", "1/3", "2/3", 0.3087], ["Ca", "1a", 0, 0, 0], ["Sb", "2d", "1/3", "2/3", 0.794]], "relaxed_in": "r²SCAN+rVV10", "starting_structure": "a guess, made by putting other elements into another crystal's structure, and relaxing or resizing it with learned potentials"}, "values": {"electron_mass_mₑ": 0.43, "electron_masses_by_direction_mₑ": {"in the ab plane": 0.48, "along c": 0.35}, "electron_density_of_states_mass_mₑ": 0.66, "effective_density_of_conduction_states_at_300_K_per_cm3": 1.4e+19, "conduction_bottom_at": "K", "distance_to_the_next_conduction_band_eV": 1.04, "hole_mass_mₑ": 0.36, "hole_masses_by_direction_mₑ": {"in the ab plane": 1.1, "along c": 0.15}, "hole_density_of_states_mass_mₑ": 0.57, "effective_density_of_valence_states_at_300_K_per_cm3": 1.1e+19, "valence_top_at": "Γ", "distance_to_the_next_valence_band_eV": 1.15}, "ground_state": {"method": "r²SCAN+rVV10", "program": "dft", "energy_above_hull_meV_per_atom": 70, "magnetic_order": "none"}, "run_times": {"this_property": ["r²SCAN+rVV10 single point with band energies, 2 runs (5 atoms, 144 k-points): 9 s (bands at 38 k-points) and 12 s (bands at 126 k-points) on 4 vCPUs (AMD EPYC).", "r²SCAN+rVV10 single point with band energies, 4 runs (5 atoms, 144 k-points): from 6 s (bands at 201 k-points) to 8 s (bands at 320 k-points) on 16 vCPUs (AMD EPYC), summing to 29 s.", "BoltzTraP2, band interpolation and Boltzmann transport (5 atoms, 2 bands, 493 irreducible k-points): 13 s on 4 vCPUs (AMD EPYC).", "Together these used 10 vCPU-minutes."]}}